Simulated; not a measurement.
{"formula": "La3Ru4Si12", "space_group": "Cmce", "property": "Bader charges", "method": {"name": "r²SCAN, with Bader's analysis of the density", "program": "our DFT code", "known_error": "In our tests on over 100 crystals, our DFT code's and VASP's mean charges of an element differed by 0.01 e in the median, and by about 0.3 e at most, in perchlorates, where our DFT code's match a calculation with all the electrons."}, "notes": ["Sites are numbered by element in the order of the structure's list, and are given only where an element's atoms differ by 0.05 e or more.", "A Bader charge is not an oxidation state: in a salt it's usually smaller, and in an alloy it also counts how the atoms share the space.", "Our own script averages the atoms' charges, and gives any maximum of the density on a bond between two like atoms of a non-metal or metalloid to those atoms.", "Electrons between the atoms, as in an electride, count as an atom's unless the density has a maximum there."], "structure": {"cell": {"a": 18.662, "b": 8.314, "c": 8.317}, "sites": [["La", "4a", 0, 0, 0], ["La", "8e", 0.25, 0.2464, 0.25], ["Ru", "8d", 0.1673, 0, 0], ["Ru", "8f", 0, 0.1251, 0.6251], ["Si", "8d", 0.2948, 0, 0], ["Si", "8f", 0, 0.1639, 0.3361], ["Si", "16g", 0.1167, 0.0038, 0.7241], ["Si", "16g", 0.1167, 0.2241, 0.5041]], "relaxed_in": "r²SCAN", "starting_structure": "a guess, made by putting other elements into another crystal's structure, and relaxing or resizing it with learned potentials"}, "values": {"mean_charges_e": {"La": 1.5, "Ru": -0.87, "Si": -0.08}, "charges_of_unlike_sites_e": {"Ru1": -0.98, "Ru2": -0.76, "Si1": -0.38, "Si2": 0.2, "Si3": -0.08, "Si4": -0.08}, "mean_basin_volumes_Å3": {"La": 19.4, "Ru": 18.7, "Si": 15.8}}, "ground_state": {"method": "r²SCAN", "program": "our DFT code", "energy_above_hull_meV_per_atom": 65, "magnetic_order": "none"}, "run_times": {"this_property": ["Our DFT code, r²SCAN single point with Bader charges (38 atoms, 144 k-points): 78 s on 16 vCPUs (Intel Xeon)."]}}